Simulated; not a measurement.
{"material": "Fd-3m PrPt₂(100) on Pa-3 FeS₂(100)", "family": "metals on semiconductors and insulators", "design": {"substrate": "FeS2", "film": "PrPt2", "fit": 1}, "method": "One abrupt interface between two stoichiometric slabs in vacuum, at 0 K, with the film strained to the substrate. Indices are on the axes of each space group's standard setting. Each crystal was relaxed beforehand in r²SCAN+rVV10 in VASP. The learned potential PET-MAD ranked its faces and endings, and with D3 chose the arrangement, and but for magnetic metals and some other magnets set the film's thinning and inner displacements and each slab's far face, which DFT holds as they are. r²SCAN+rVV10 in our DFT code (PAW, 480 eV, dipole correction) relaxed up to 6 Å on each side of the interface, and the same atoms of each slab alone, for up to three pairs of endings. The values are those of the pair with the highest work of separation less the cost of its two cuts, which is the potential's less what the bare slabs gain in DFT. Band edges are those of the unstrained bulk crystals in HSE06, plus any spin–orbit shift from r²SCAN in VASP, lined up by the atoms' potentials in each slab's middle, and followed to the interface along any field there.", "check_against_measurements": {"summary": "The barriers were compared with published measurements on 249 pairs, whatever face was measured and with a pair's two barriers related by its measured gap, and were 0.45 eV off for electrons and 0.53 for holes (root mean square), with the largest misses on wide gaps. Their differences between two substrates under one metal beat predicting none, though for electrons only narrowly without the gaps of over 5 eV, but those between two metals on one substrate didn't: they were 0.44 eV off against 0.38, though 70% of those measured at 0.2 eV or more had the right sign. The works were compared with those of 62 pairs, mostly from liquid drops on ceramics or glass and then raised by 28% (the median by which the solid metals' calculated surface energies exceed their liquids' measured surface tensions), and were 0.76 J/m² too high on average, most of all on nitrides, SiC and diamond, and their differences were worse than predicting none (1.04 against 0.54 J/m²). The dipole is unchecked. Where two metals' barriers were calculated to differ by 0.65 eV or more, the measured difference was typically a third of that, so a ranking of metals is the calculation's, and may not hold in real contacts. The 25 electron barriers that were calculated at 0.6 eV or less, with 1.5 eV or more for holes, were 0.5 eV too low on average. About a fifth of the library was added after this comparison: most of its magnets, ordered alloys and semimetals, every crystal of over 24 atoms, and those with Pr, Nd or a noble gas. Eleven electron barriers with those metals, seven of them Cr's, were then 0.77 eV off, or 0.43 without Cr on BN, which was 2.2 eV too low. Three more were stopped unfinished.", "properties": {"electron barrier": {"bar": "missed, with an error in a change of substrate of 0.63 eV, against a bar of 0.40 and 1.31 for predicting no change", "least_change_taken_as_resolved": "0.65 eV"}, "hole barrier": {"bar": "missed, with an error in a change of substrate of 0.80 eV, against a bar of 0.40 and 1.71 for predicting no change", "least_change_taken_as_resolved": "0.8 eV"}}, "failed": {"a barrier's change between two metals on one substrate": "an error of 0.44 eV, against a bar of 0.40 and 0.38 for predicting no change", "work of separation": "an error in a change of 1.04 J/m², against a bar of 0.45 and 0.54 for predicting no change"}}, "known_limit": "Against measurements of liquid metals on crystals with a gap, this method's works of separation did worse than predicting no change. They are those of ideal, clean faces, and can be many times the measured ones, above all on diamond, SiC and nitrides.", "warnings": ["The 4f electrons of Pr are held in the core, as for a trivalent atom, by pslibrary's PAW files with an added f projector that was set by agreement with VASP.", "Nothing tests how far the two crystals would react in time, or whether this interface could be grown. Other faces, endings or oxygen contents can give very different values."], "substrate": {"formula": "FeS2", "space_group": "Pa-3", "lattice_lengths_A": [5.389, 5.389, 5.389], "face": "(100)", "cells_in_the_ending": 1, "outer_planes_before_relaxing": "S₂, Fe₂ at 0.6 Å, S₂ at 1.2 Å, S₂ at 2.7 Å", "on_the_relaxed_bare_face": "each element's outermost atom lies at a depth of 0.0 Å for S and 0.7 Å for Fe", "hse06_gap_eV": 2.24, "r2scan_rvv10_gap_without_spin_orbit_coupling_eV": 0.92, "spin_orbit_coupling_included": false, "bare_ionisation_energy_eV": 6.45, "bare_electron_affinity_eV": 4.21}, "film": {"formula": "PrPt2", "space_group": "Fd-3m", "lattice_lengths_A": [7.769, 7.769, 7.769], "face": "(100)", "cells_in_the_ending": 1, "outer_planes_before_relaxing": "Pr, Pt₂ at 1.0 Å, Pr at 1.9 Å, Pt₂ at 2.9 Å", "on_the_relaxed_bare_face": "each element's outermost atom lies at a depth of 0.0 Å for Pr and 0.9 Å for Pt", "note": "The lattice lengths are the unstrained crystal's, and the bare levels the strained film's.", "bare_work_function_eV": 2.88}, "fit": "1 cell of PrPt₂(100) on 1 of FeS₂(100), with [01-1] along [010], in 29.0 Å² and 72 atoms; the film is strained by −1.9% and −1.9% in the plane and +2.6% along its normal", "values": {"electron_barrier_eV": 0.5, "hole_barrier_eV": 1.73, "work_of_separation_J_per_m2": 2.06, "shortest_distance_across_A": 2.31, "interface_dipole_eV": -1.83}, "standard_errors": {}, "definitions": {"electron_barrier_eV": "The substrate's conduction edge less the Fermi level.", "hole_barrier_eV": "The Fermi level less the substrate's valence edge.", "work_of_separation_J_per_m2": "The energy to part the interface into two relaxed slabs, with the film still strained.", "shortest_distance_across_A": "The shortest distance between an atom of the substrate and one of the film.", "interface_dipole_eV": "How far joining raises the film's levels against the substrate's, from where a common vacuum level puts them."}, "search": ["the learned potential PET-MAD, with D3's dispersion, relaxed 56 placings of 3 pairs of endings, and has a work of separation of 2.27 J/m² for this one", "FeS₂ ends, before relaxing and in one cell of its face, in S₂, Fe₂ at 0.6 Å, S₂ at 1.2 Å, S₂ at 2.7 Å", "PrPt₂ ends, before relaxing and in one cell of its face, in Pr, Pt₂ at 1.0 Å, Pr at 1.9 Å, Pt₂ at 2.9 Å", "the potential has no spin, and was given La in place of Pr"], "other_endings": ["in the same DFT with PrPt₂ ending in Pt₂, Pr at 1.0 Å, Pt₂ at 1.9 Å, Pr at 2.9 Å, which ranks 0.24 J/m² behind: electron barrier 0.51 eV, hole barrier 1.73 eV, dipole −0.49 eV and work of separation 1.91 J/m², with a bare work function of 4.23 eV for PrPt₂ and Pt–S nearest across (its joined cell's furthest atom, of Pr, moved 0.77 Å)", "in the same DFT with PrPt₂ ending in Pt, Pr at 1.0 Å, Pt₂ at 1.9 Å, Pr at 2.9 Å (the cut goes through a plane of Pt₂, and leaves it partly filled, with Pt), which ranks 0.36 J/m² behind: electron barrier 0.55 eV, hole barrier 1.69 eV, dipole −1.11 eV and work of separation 1.83 J/m², with a bare work function of 3.65 eV for PrPt₂ and Pt–S nearest across (its joined cell's furthest atom, of Pr, moved 1.11 Å)"], "bonding": "shortest distance across 2.31 Å (Pt–S, the film's atom first); contacts within 1.17 times their covalent radii and 0.7 Å of both atoms' shortest: Pt–S 3.4 per nm² at 2.31 Å, Pr–Fe 6.9 per nm² at 2.57–3.21 Å, Pr–S 13.8 per nm² at 2.67–3.18 Å, Pt–Fe 3.4 per nm² at 3.03 Å", "structure": {"cell_A": [[5.389, 0.0, 0.0], [0.0, 5.389, 0.0], [0.0, 0.0, 48.0]], "symbols": "S S Fe Fe S S S S Fe Fe S S S S Fe Fe S S S S Fe Fe S S S S Fe Fe S S S S Fe Fe S S S S Fe Fe S S S S Fe Fe S S S S Fe Fe S S Pt Pt Pr Pt Pt Pr Pt Pt Pr Pt Pt Pr Pt Pt Pr Pt Pt Pr", "substrate_atoms": 54, "positions_from_the_learned_potential_A": [[3.34, 4.75, 6.55], [4.74, 2.06, 6.55], [5.34, 0.07, 7.27], [2.74, 2.76, 7.27], [2.06, 0.66, 7.69], [0.63, 3.36, 7.68], [3.32, 3.32, 9.22], [4.77, 0.63, 9.22], [5.38, 2.69, 9.83], [2.7, 5.38, 9.83], [2.07, 2.06, 10.45], [0.63, 4.76, 10.45], [3.31, 4.77, 11.89], [4.77, 2.08, 11.89], [0.0, 0.0, 12.51], [2.69, 2.69, 12.51], [2.08, 0.62, 13.13], [0.62, 3.31, 13.13], [3.31, 3.31, 14.59], [4.77, 0.62, 14.59], [0.0, 2.69, 15.2], [2.69, 0.0, 15.2], [2.08, 2.08, 15.82], [0.62, 4.77, 15.82], [3.31, 4.77, 17.28], [4.77, 2.08, 17.28], [0.0, 0.0, 17.9], [2.69, 2.69, 17.9], [2.08, 0.62, 18.52], [0.62, 3.31, 18.52], [3.31, 3.31, 19.97], [4.77, 0.62, 19.97], [0.0, 2.69, 20.59], [2.69, 0.0, 20.59], [2.08, 2.08, 21.21], [0.62, 4.77, 21.21], [3.31, 4.77, 22.67], [4.77, 2.08, 22.67], [0.0, 0.0, 23.29], [2.69, 2.69, 23.29], [2.08, 0.62, 23.91], [0.62, 3.31, 23.91], [3.32, 3.31, 25.36], [4.77, 0.63, 25.34], [0.0, 2.7, 25.98], [2.7, 5.38, 25.99], [2.07, 2.07, 26.64], [0.66, 4.75, 26.52], [3.39, 4.72, 28.03], [4.72, 2.1, 28.06], [0.05, 0.03, 28.48], [2.66, 2.74, 28.68], [1.83, 0.86, 29.46], [0.7, 3.51, 29.32], [4.4, 1.92, 41.45], [4.4, 4.69, 41.44], [1.7, 0.61, 41.22], [0.37, 3.29, 39.55], [3.04, 3.29, 39.54], [4.4, 0.6, 38.74], [1.71, 4.64, 37.6], [1.7, 1.94, 37.6], [4.4, 3.29, 36.62], [3.04, 0.6, 35.6], [0.35, 0.59, 35.62], [1.71, 3.29, 34.62], [4.41, 1.96, 33.63], [4.39, 4.64, 33.62], [1.66, 0.59, 32.62], [0.25, 3.29, 31.57], [2.96, 3.3, 31.65], [4.27, 0.64, 30.63]], "relaxed_positions_A": [[3.34, 4.75, 6.55], [4.74, 2.06, 6.55], [5.34, 0.07, 7.27], [2.74, 2.76, 7.27], [2.06, 0.66, 7.69], [0.63, 3.36, 7.68], [3.32, 3.32, 9.22], [4.77, 0.63, 9.22], [5.38, 2.69, 9.83], [2.7, 5.38, 9.83], [2.07, 2.06, 10.45], [0.63, 4.76, 10.45], [3.31, 4.77, 11.89], [4.77, 2.08, 11.89], [0.0, 0.0, 12.51], [2.69, 2.69, 12.51], [2.08, 0.62, 13.13], [0.62, 3.31, 13.13], [3.31, 3.31, 14.59], [4.77, 0.62, 14.59], [0.0, 2.69, 15.2], [2.69, 0.0, 15.2], [2.08, 2.08, 15.82], [0.62, 4.77, 15.82], [3.31, 4.77, 17.28], [4.77, 2.08, 17.28], [0.0, 0.0, 17.9], [2.69, 2.69, 17.9], [2.08, 0.62, 18.52], [0.62, 3.31, 18.52], [3.31, 3.31, 19.97], [4.77, 0.62, 19.97], [0.0, 2.69, 20.59], [2.69, 0.0, 20.59], [2.08, 2.08, 21.21], [0.62, 4.77, 21.21], [3.31, 4.77, 22.67], [4.77, 2.08, 22.67], [0.0, 0.0, 23.29], [2.69, 2.69, 23.29], [2.08, 0.62, 23.91], [0.62, 3.31, 23.91], [3.32, 3.31, 25.37], [4.78, 0.62, 25.35], [0.01, 2.69, 25.98], [2.71, 5.38, 26.0], [2.08, 2.07, 26.63], [0.65, 4.75, 26.55], [3.4, 4.71, 28.06], [4.73, 2.07, 28.07], [0.04, -0.01, 28.54], [2.66, 2.71, 28.71], [1.8, 0.81, 29.44], [0.71, 3.46, 29.33], [4.34, 1.94, 41.39], [4.34, 4.72, 41.38], [1.64, 0.63, 41.16], [0.32, 3.31, 39.49], [2.99, 3.31, 39.49], [4.34, 0.62, 38.68], [1.65, 4.66, 37.54], [1.65, 1.96, 37.54], [4.35, 3.31, 36.56], [2.95, 0.62, 35.55], [0.27, 0.62, 35.61], [1.65, 3.33, 34.59], [4.36, 1.99, 33.63], [4.36, 4.66, 33.62], [1.59, 0.64, 32.61], [0.22, 3.33, 31.58], [2.92, 3.33, 31.66], [4.16, 0.67, 30.67]], "largest_force_eV_per_A": 0.072}, "run_times": ["structure search with the learned potential PET-MAD and D3 (72 atoms): 209 s on 16 vCPUs (Intel Xeon).", "r²SCAN+rVV10 potentials and edges of a bulk crystal in our DFT code (12 atoms): 13 s on 16 vCPUs (AMD EPYC).", "HSE06 band edges of a bulk crystal in our DFT code (12 atoms): 9 s on 16 vCPUs (AMD EPYC).", "r²SCAN+rVV10 relaxation of a slab in our DFT code, 7 runs (18 to 72 atoms): 34 to 211 s each on 16 vCPUs (AMD EPYC, Intel Xeon).", "r²SCAN+rVV10 single point of a slab in our DFT code, 7 runs (18 to 72 atoms): 20 to 158 s each on 16 vCPUs (AMD EPYC, Intel Xeon)."]}